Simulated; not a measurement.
{"property": "how strain changes a point defect's energies", "host": "germanium", "formula": "Ge", "defect": "C on a site of Ge paired with an interstitial F", "symbol": "C_Ge–F_i", "method": "Plane-wave PAW DFT, in a supercell of 256 sites with one k-point away from Γ, Gaussian smearing of 0.01 eV and no symmetry, at 0 K and without vibrations, dispersion or spin–orbit coupling. Each charge starts from its own lowest site, structure and spin, which a search of many sites, rebonded shapes and random moves had found in r²SCAN and HSE06, without strain and with an older build. HSE06 relaxed the atoms to 0.005 eV/Å without strain, and to 0.01 at each strain of the series. DD-r²SCAN and r²SCAN each moved the atoms again, without strain. Each method has its own lattice and elastic constants, and its cutoff's middle is 510 eV in HSE06, 570 eV in DD-r²SCAN and 570 eV in r²SCAN. DD-r²SCAN is a dielectric-dependent global hybrid on r²SCAN, whose 5.8% of exact exchange is the inverse of r²SCAN's optical permittivity. Each relaxed cell was searched for lower electronic states. A strained one starts from the unstrained structure and magnetic order, so another form may come lower under strain. Dipoles come from the stress less the perfect supercell's, averaged over the defect's own symmetry. Charged formation energies have Kumagai and Oba's correction, with r²SCAN's static permittivity and its slope in the strain. Their dipoles take the band edge's own slope, in place of the program's estimated offset.", "known_error": "Against measurements, and as a share of their mean size, HSE06 missed the volumes of 12 dopants in Si, Ge, GaAs and diamond by 20% on average, the pressure shifts of 16 levels in Si, Ge, GaAs and InP by 19%, and the traceless dipoles of 6 defects in Si and diamond by 26%, with every clear sign right. Most of those levels' shifts are largely the band's own. No other host was checked, and so no oxide or nitride.", "definitions": "Strain and stress are positive in tension. The conventional cell's a lies along x and its b in the plane of x and y, and tensors are listed as xx, yy, zz, yz, xz and xy. The elastic dipole is minus the formation energy's slope in the strain, with the atoms' chemical potentials fixed. The relaxation volume is that energy's slope in the pressure, where 1 Å³ is 6.24 meV/GPa. It's the crystal's change of volume at a fixed number of sites. An atom's listed neighbours are only its nearest, and may leave out bonds that are over about a tenth longer. A charged defect's values depend on where its electrons go, and have the Fermi level tied to the valence band's top unless they name the conduction band. Where a strain splits either edge, dipoles and slopes take its mean, while the series takes the highest valence state and the lowest conduction one. Germanium's gap and conduction edge are taken at L, as in the real crystal, though a method can put Γ lower. Under biaxial strain the crystal is a film on the named plane with a free face, and under uniaxial stress a bar along the named direction with free sides, both by linear elasticity. Slopes are for the printed orientation under each equivalent plane or direction. The series takes at each sign the one that lowers the energy most, as if the defect could turn. Each charge is oriented and turned by itself, so the difference of two charges' printed slopes needn't be a level's.", "notes": ["In this host relaxation volumes, and the slopes that follow from them, depend on the supercell's size. In r²SCAN a larger supercell changed 9 of 13 tested states' relaxation volumes in this host by 12 to 36%."], "host_crystal": {"space_group": "Fd-3m", "a_b_c_Å": {"HSE06": [5.686, 5.686, 5.686], "DD-r²SCAN": [5.667, 5.667, 5.667], "r²SCAN": [5.676, 5.676, 5.676]}, "volume_per_atom_Å3": {"HSE06": 22.98, "DD-r²SCAN": 22.75, "r²SCAN": 22.86}, "bulk_modulus_GPa": {"HSE06": 72, "DD-r²SCAN": 74, "r²SCAN": 72}, "elastic_constants_in_HSE06_GPa": {"C11": 128, "C12": 44, "C44": 68}, "band_gap_eV": {"HSE06": 0.74, "DD-r²SCAN": 0.67, "r²SCAN": 0.43}, "gap_under_pressure_meV_per_GPa": {"HSE06": 51.2, "DD-r²SCAN": 48.4, "r²SCAN": 46.5}, "dipole_to_add_per_unit_charge_for_the_conduction_band_in_HSE06_eV": [3.7, 3.7, 3.7, 0.0, 0.0, 0.0]}, "states": [{"charge": 1, "net_spin_μB": 0, "structure_in_HSE06": {"point_group_within_0.04_Å": "m", "in_words": "One C has 4 Ge at 2.02 to 2.12 Å, and lies 0.17 Å from a site of Ge, which in the perfect crystal has 4 neighbours at a mean 2.46 Å. One F lies between the sites, with 2 Ge at 1.87 to 1.94 Å. One Ge has 1 F at 1.87 Å, 1 C at 2.02 Å and 2 Ge at 2.51 Å, and lies 0.75 Å from a site of Ge, which in the perfect crystal has 4 neighbours at a mean 2.46 Å. The host's other largest moves are Ge by 0.61 Å, Ge by 0.38 Å and Ge by 0.38 Å.", "nearest_atoms_Å": ["C -1.00 -1.01 0.55", "Ge 0.00 0.00 -0.89", "F 1.00 1.01 0.34", "Ge 2.30 2.31 0.97", "Ge -2.22 -2.22 -0.64", "Ge 0.30 -2.13 1.78", "Ge -2.13 0.30 1.78", "Ge 1.88 -0.99 -2.22", "Ge -0.99 1.88 -2.22"]}, "Bader_charges_and_volumes_in_HSE06": "C -1.33 e and 15.5 Å³; F -0.81 e and 13.9 Å³; Ge +0.84 e and 17.9 Å³", "elastic_dipole_eV": {"HSE06": [-4.1, -4.1, -6.0, 3.4, 3.4, 4.2], "DD-r²SCAN": [-3.7, -3.7, -5.7, 3.3, 3.3, 4.1], "r²SCAN": [-3.5, -3.5, -5.4, 3.2, 3.2, 4.0]}, "relaxation_volume_Å3": {"HSE06": -10.4, "DD-r²SCAN": -9.4, "r²SCAN": -9.2}, "relaxation_volume_with_the_Fermi_level_at_the_conduction_band_Å3": {"HSE06": -2.2, "DD-r²SCAN": -1.7, "r²SCAN": -1.7}, "slopes_of_the_formation_energy": {"meV_per_%_of_biaxial_strain": {"(0 0 1)": {"HSE06": 40, "DD-r²SCAN": 34, "r²SCAN": 31}, "(0 1 0), (1 0 0)": {"HSE06": 72, "DD-r²SCAN": 68, "r²SCAN": 65}}, "meV_per_%_of_strain_under_uniaxial_stress": {"[1 1 0]": {"HSE06": -23, "DD-r²SCAN": -25, "r²SCAN": -25}, "[1 -1 0]": {"HSE06": 62, "DD-r²SCAN": 59, "r²SCAN": 56}, "[1 0 -1], [0 1 -1]": {"HSE06": 70, "DD-r²SCAN": 67, "r²SCAN": 65}, "[0 1 1], [1 0 1]": {"HSE06": 1, "DD-r²SCAN": -1, "r²SCAN": -1}}}}, {"charge": -1, "net_spin_μB": 0, "structure_in_HSE06": {"point_group_within_0.04_Å": "mm2", "in_words": "One F lies between the sites, with 2 Ge at 2.15 to 2.16 Å. One C has 4 Ge at 2.08 to 2.12 Å, and lies on a site of Ge, which in the perfect crystal has 4 neighbours at a mean 2.46 Å. The host's other largest moves are Ge by 0.37 Å, Ge by 0.37 Å, Ge by 0.36 Å and Ge by 0.36 Å.", "nearest_atoms_Å": ["F -1.34 0.00 0.00", "C 1.34 0.00 0.00", "Ge 2.52 1.21 1.21", "Ge 2.52 -1.21 -1.21", "Ge 0.03 1.18 -1.18", "Ge 0.03 -1.18 1.18"]}, "Bader_charges_and_volumes_in_HSE06": "F -0.86 e and 10.9 Å³; C -1.29 e and 15.6 Å³", "elastic_dipole_eV": {"HSE06": [-9.9, -8.9, -8.9, 0.2, 0.0, 0.0], "DD-r²SCAN": [-9.4, -8.5, -8.5, 0.2, 0.0, 0.0], "r²SCAN": [-9.2, -8.3, -8.3, 0.2, 0.0, 0.0]}, "relaxation_volume_Å3": {"HSE06": -20.5, "DD-r²SCAN": -19.2, "r²SCAN": -19.2}, "relaxation_volume_with_the_Fermi_level_at_the_conduction_band_Å3": {"HSE06": -28.7, "DD-r²SCAN": -26.9, "r²SCAN": -26.7}, "slopes_of_the_formation_energy": {"meV_per_%_of_biaxial_strain": {"(0 0 1), (0 1 0)": {"HSE06": 126, "DD-r²SCAN": 120, "r²SCAN": 117}, "(1 0 0)": {"HSE06": 110, "DD-r²SCAN": 105, "r²SCAN": 102}}, "meV_per_%_of_strain_under_uniaxial_stress": {"[1 1 0], [1 -1 0], [1 0 -1], [1 0 1]": {"HSE06": 62, "DD-r²SCAN": 59, "r²SCAN": 58}, "[0 1 1]": {"HSE06": 52, "DD-r²SCAN": 49, "r²SCAN": 48}, "[0 1 -1]": {"HSE06": 55, "DD-r²SCAN": 53, "r²SCAN": 52}}}}], "levels": [{"transition": "(+1/-1)", "above_the_valence_band_eV": {"HSE06": 0.27, "DD-r²SCAN": 0.16, "r²SCAN": 0.05}, "growth_of_its_distance_from_the_valence_band_meV_per_GPa": {"HSE06": -31, "DD-r²SCAN": -31, "r²SCAN": -31}, "growth_of_its_distance_from_the_conduction_band_meV_per_GPa": {"HSE06": 83, "DD-r²SCAN": 79, "r²SCAN": 78}}], "agreement_of_the_methods": "Each of the defect's volumes and slopes has 3 methods. Of the 16 that aren't close to zero, they agree on every sign, and their range is a median 7% of the largest size. They agree on the order of the charges' volumes.", "series_in_HSE06": {"hydrostatic_pressure": {"volume_change_%": [-1.5, 0.0, 1.5], "pressure_GPa": [1.12, 0.0, -1.04], "band_gap_eV": [0.796, 0.74, 0.686], "charge_+1": {"change_in_formation_energy_meV": [-72, 0, 68], "the_same_at_the_conduction_band_meV": [-16, 0, 14], "mean_distance_from_C_to_its_4_nearest_Ge_Å": [2.074, 2.085, 2.095], "mean_distance_from_F_to_its_2_nearest_Ge_Å": [1.905, 1.908, 1.912]}, "charge_-1": {"change_in_formation_energy_meV": [-143, 0, 136], "mean_distance_from_F_to_its_2_nearest_Ge_Å": [2.157, 2.156, 2.154], "mean_distance_from_C_to_its_4_nearest_Ge_Å": [2.091, 2.101, 2.111]}, "(+1/-1)_above_the_valence_band_eV": [0.24, 0.275, 0.309]}, "biaxial_strain_on_(0 0 1)_unless_another_is_named": {"strain_%": [-2.0, -1.0, 0.0, 1.0, 2.0], "stress_GPa": [-3.05, -1.47, 0.0, 1.36, 2.62], "volume_change_per_unit_strain": 1.3, "band_gap_eV": [0.714, 0.735, 0.74, 0.598, 0.45], "rise_of_the_valence_top_beyond_its_mean_slope_meV": [102, 49, 0, 90, 178], "what_spin–orbit_coupling_would_add_to_that_rise_meV": [1, 1, 0, -35, -53], "charge_+1": {"plane": ["(0 1 0)", "(0 1 0)", null, "(0 0 1)", "(0 0 1)"], "change_in_formation_energy_meV": [-61, -28, 0, 127, 245], "the_same_at_the_conduction_band_meV": [-87, -33, 0, -15, -45], "mean_distance_from_C_to_its_4_nearest_Ge_Å": [2.066, 2.075, 2.085, 2.093, 2.101], "mean_distance_from_F_to_its_2_nearest_Ge_Å": [1.905, 1.907, 1.908, 1.914, 1.92]}, "charge_-1": {"plane": ["(0 0 1)", "(0 0 1)", null, "(1 0 0)", "(1 0 0)"], "change_in_formation_energy_meV": [-364, -177, 0, 18, 33], "mean_distance_from_F_to_its_2_nearest_Ge_Å": [2.159, 2.157, 2.156, 2.154, 2.153], "mean_distance_from_C_to_its_4_nearest_Ge_Å": [2.082, 2.092, 2.101, 2.108, 2.115]}, "(+1/-1)_above_the_valence_band_eV": [0.123, 0.2, 0.275, 0.22, 0.169]}, "uniaxial_stress_along_[1 1 0]_unless_another_is_named": {"strain_%": [-1.0, 0.0, 1.0], "stress_GPa": [-1.42, 0.0, 1.35], "volume_change_per_unit_strain": 0.64, "band_gap_eV": [0.639, 0.74, 0.615], "rise_of_the_valence_top_beyond_its_mean_slope_meV": [68, 0, 43], "what_spin–orbit_coupling_would_add_to_that_rise_meV": [-26, 0, -11], "charge_+1": {"direction": ["[1 0 -1]", null, "[1 1 0]"], "change_in_formation_energy_meV": [-4, 0, 19], "the_same_at_the_conduction_band_meV": [-105, 0, -106], "mean_distance_from_C_to_its_4_nearest_Ge_Å": [2.081, 2.085, 2.088], "mean_distance_from_F_to_its_2_nearest_Ge_Å": [1.909, 1.908, 1.914]}, "charge_-1": {"direction": ["[1 1 0]", null, "[0 1 1]"], "change_in_formation_energy_meV": [-132, 0, 7], "mean_distance_from_F_to_its_2_nearest_Ge_Å": [2.157, 2.156, 2.155], "mean_distance_from_C_to_its_4_nearest_Ge_Å": [2.096, 2.101, 2.104]}, "(+1/-1)_above_the_valence_band_eV": [0.211, 0.275, 0.269]}}, "run_times": ["HSE06 relaxation and search for lower states of the perfect supercell, in the DFT code (256 atoms): 115 s on one H200.", "HSE06 relaxation and search for lower states, in the DFT code, 2 runs (257 atoms): 122 to 137 s each on one H200.", "HSE06 relaxations and searches for lower states under strain of the perfect supercell, in the DFT code, 3 runs (256 atoms): 223 to 445 s each on one H100.", "HSE06 relaxations and searches for lower states under strain of the perfect supercell, in the DFT code, 4 runs (256 atoms): 219 to 415 s each on one H200.", "HSE06 relaxations and searches for lower states under strain, in the DFT code, 2 runs (257 atoms): 925 to 964 s each on one H200.", "DD-r²SCAN relaxation and search for lower states of the perfect supercell, in the DFT code (256 atoms): 132 s on one H200.", "DD-r²SCAN relaxation and search for lower states, in the DFT code, 2 runs (257 atoms): 151 s each on one H200.", "r²SCAN relaxation and search for lower states of the perfect supercell, in the DFT code (256 atoms): 295 s on 32 vCPUs (AMD EPYC).", "r²SCAN relaxation and search for lower states, in the DFT code, 2 runs (257 atoms): 425 to 854 s each on 32 vCPUs (AMD EPYC, Intel Xeon)."]}